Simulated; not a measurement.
{"subject": "The ideal tensile strength of the Σ3 (111)[1-10] symmetric tilt boundary of W (bcc), with C as an interstitial", "series": ["Tensile strength of the Σ3 (111)[1-10] symmetric tilt boundary of W (bcc) with guests, at 5.7 atoms per nm²", "Tensile strength of grain boundaries of W (bcc) with C"], "method": "Plane-wave PAW DFT in VASP 6.6.1 (our patched build, which its runs name), at 0 K, without vibrations or spin–orbit coupling. A periodic bicrystal is stretched along its boundaries' normal, with its width held at the bulk's and no shear strain, and its atoms are relaxed at each step. The strength is the highest normal stress on that path. r²SCAN, PBEsol and RPBE each have a path of their own, on their own lattice and with their own random shaking. The cell is too small for a crack or a dislocation to start locally, so this is an ideal strength, far above a real one. The cell has 30 sites, is 4.5 Å across at its narrowest, and has two equivalent boundaries about 14 Å apart. Their starting form was proposed by a search on potentials, relaxed by DFT in our DFT code, and scaled to VASP's lattice. Strains count from that clean cell's height. Each boundary has one C atom for every 0.17 nm², started at the site that was lowest for it in a wider cell, though another may be lower at this coverage. Whether so much would gather there isn't tested. A large guest's path starts compressed, and that of a small one on a site may start stretched. The clean boundary is pulled in the same cell, which may be wider than its smallest repeat, and so weaker. The steps are of 3% strain, until the stress has fallen by a fifth, or for three steps after its highest. Two more, of 1.5% and 0.75%, then start from the highest point so far. Each step's start is shaken by 0.02 Å, and relaxed without symmetry, by an optimiser of ours, to 0.008 eV/Å, or until its stress is 30% under the highest. So a stress that is marked as not fully relaxed shows only where we stopped, and might have fallen to nothing. No test for saddles follows, and the highest point usually lies slightly past an instability. The datasets are C and W_sv, the cutoff is 520 eV, and the Gaussian smearing is 0.15 eV. The bicrystal's mesh is 7×7×1. Stresses are corrected for the basis's own (Pulay) stress, which was found from the bulk's energies, and is +0.1 GPa in r²SCAN. The k-points that are listed for the lattice's runs are counted before the crystal's symmetry reduced them. The paths have no spin. r²SCAN's highest point is also solved from a start with parallel moments on its transition metals, though a rough first run in PBEsol can remove weak ones.", "known_errors": "In our tests, other shaking and a finer k-mesh changed 15 strengths of six boundaries by a median 2%, but one by over 10% (Cu with Bi), and moved Cu's stresses before the peak by up to 9% of its strength, and Al's by about 5%. Merely rerunning an Ir boundary that rearranges changed its strength by up to 12%. Doubling the cell's narrow side lowered the strength of Mo's Σ5 (310) by 11%, and made the Σ3 (111) of Mo and W give way sooner too, but didn't change that of NiAl's Σ5 (310). A second code, our DFT code, with the unstretched cell's height and shear relaxed, gave seven r²SCAN strengths from 5% lower to 0.5% higher. ", "lab_check": "This sort passed its lab check, of the sign of a guest's effect in metals, but with no margin. By the median of two or three boundaries, r²SCAN had the right sign for 36 of 37 pairs of guest and metal that mechanical tests find embrittled, and for 4 of 6 that they find strengthened. Three of those six changes are within 2% of zero, and it wrongly has Th weaken Ir by about 30%. Two more pairs had too few values. Most of the measurements are loose, and the strengths' sizes are unchecked.", "doubts": ["Some of these results are doubtful; see the notes after them."], "the_clean_boundary": {"strain_percent_and_stress_GPa": {"r²SCAN": [[0.0, -0.4], [3.0, 10.8], [6.0, 20.7], [9.0, 28.7], [12.0, 34.4], [15.0, 38.8], [18.0, 42.6], [21.0, 45.3], [22.5, 46.2], [23.25, 46.6], [24.0, 29.9, "not fully relaxed"]], "PBEsol": [[0.0, 0.5], [3.0, 11.7], [6.0, 21.3], [9.0, 29.3], [12.0, 35.2], [15.0, 39.6], [18.0, 43.3], [21.0, 45.9], [22.5, 46.8], [23.25, 47.1], [24.0, 30.3, "not fully relaxed"]], "RPBE": [[0.0, -0.2], [3.0, 10.2], [6.0, 19.1], [9.0, 26.4], [12.0, 31.7], [15.0, 35.6], [18.0, 38.9], [21.0, 41.2], [22.5, 41.9], [23.25, 42.2], [24.0, 26.9, "not fully relaxed"]]}, "strength_GPa": {"r²SCAN": 46.6, "PBEsol": 47.1, "RPBE": 42.2}, "r²SCAN_at_the_highest_stress": {"mean_sideways_stress_GPa": 30.1, "shear_stress_on_the_plane_GPa": 0.0}, "r²SCAN_structures": {"most_stretched_bond": {"atoms": "W–W", "length_A": {"at_0_percent": 2.9, "at_the_highest_stress": 3.85}, "its_nearer_atom_from_a_boundary_A": 0.0}, "roomiest_hole": {"at_0_percent": {"radius_to_the_nearest_nucleus_A": 2.2, "that_atom's_first_distance_from_a_boundary_A": 2}, "at_the_highest_stress": {"radius_to_the_nearest_nucleus_A": 2.6, "that_atom's_first_distance_from_a_boundary_A": 0}, "at_24_percent_not_fully_relaxed": {"radius_to_the_nearest_nucleus_A": 3.4, "that_atom's_first_distance_from_a_boundary_A": 0}}, "largest_sideways_slip_between_neighbours_A": {"at_the_highest_stress": 0.0, "at_24_percent_not_fully_relaxed": 0.3}}}, "the_boundary_with_C": {"strain_percent_and_stress_GPa": {"r²SCAN": [[0.0, -3.2], [3.0, 11.2], [6.0, 22.2], [9.0, 30.1], [12.0, 35.2], [15.0, 35.8], [18.0, 39.9], [21.0, 43.4], [24.0, 46.1], [25.5, 47.2], [26.25, 33.0, "not fully relaxed"], [27.0, 31.6, "not fully relaxed"]], "PBEsol": [[0.0, -3.2], [3.0, 11.3], [6.0, 22.5], [9.0, 30.8], [12.0, 36.6], [15.0, 40.8], [18.0, 41.0], [21.0, 44.5], [24.0, 47.3], [27.0, 49.2], [27.75, 33.1, "not fully relaxed"], [28.5, 33.1, "not fully relaxed"], [30.0, 33.0, "not fully relaxed"]], "RPBE": [[0.0, -2.8], [3.0, 10.4], [6.0, 20.5], [9.0, 27.8], [12.0, 32.8], [15.0, 33.0], [18.0, 36.7], [21.0, 39.8], [24.0, 42.2], [25.5, 43.1], [26.25, 43.4], [27.0, 28.7, "not fully relaxed"]]}, "last_stress_before_it_first_gave_way_GPa": {"r²SCAN": 35.2, "PBEsol": 40.8, "RPBE": 32.8}, "strength_GPa": {"r²SCAN": 47.2, "PBEsol": 49.2, "RPBE": 43.4}, "r²SCAN_at_the_highest_stress": {"mean_sideways_stress_GPa": 27.4, "shear_stress_on_the_plane_GPa": 0.0}, "r²SCAN_structures": {"most_stretched_bond": {"atoms": "C–W", "length_A": {"at_0_percent": 2.14, "at_the_highest_stress": 3.88}, "its_nearer_atom_from_a_boundary_A": 0.0}, "roomiest_hole": {"at_0_percent": {"radius_to_the_nearest_nucleus_A": 1.9, "that_atom's_first_distance_from_a_boundary_A": 0}, "at_the_highest_stress": {"radius_to_the_nearest_nucleus_A": 2.4, "that_atom's_first_distance_from_a_boundary_A": 0}, "at_27_percent_not_fully_relaxed": {"radius_to_the_nearest_nucleus_A": 2.7, "that_atom's_first_distance_from_a_boundary_A": 0}}, "largest_sideways_slip_between_neighbours_A": {"at_the_highest_stress": 1.4, "at_27_percent_not_fully_relaxed": 2.1}}}, "result": {"strength_GPa": {"r²SCAN": 47.2, "PBEsol": 49.2, "RPBE": 43.4}, "change_from_the_clean_boundary_percent": {"r²SCAN": 1.4, "PBEsol": 4.3, "RPBE": 2.8}, "agreement": "The methods span 12% of the highest strength. In r²SCAN, PBEsol and RPBE it's within 10% of the clean boundary, which is too close to tell. In r²SCAN, PBEsol and RPBE a boundary rearranged before its highest stress, so that comparison is less sure."}, "structure": {"about": "The bicrystal at its highest stress, relaxed in r²SCAN, in Cartesian Å. Its boundaries began near 0.5 and 0.0 of its height.", "cell": [[4.487, 0.0, 0.0], [2.244, 3.886, 0.0], [0.0, 0.0, 35.383]], "atoms": ["W 3.03 4.04 0.53", "W 5.18 2.73 1.52", "W 2.94 1.39 2.89", "W 0.68 0.11 3.90", "W 5.18 2.70 5.04", "W 2.93 1.40 6.09", "W 0.69 0.10 7.21", "W 5.18 2.70 8.29", "W 2.94 1.40 9.38", "W 0.69 0.11 10.50", "W 5.18 2.70 11.56", "W 2.94 1.42 12.70", "W 0.71 0.10 13.71", "W 5.15 2.71 15.07", "W 2.85 1.35 16.06", "W 3.71 -0.14 18.22", "W 1.56 1.16 19.22", "W 3.80 2.51 20.58", "W -0.67 -0.10 21.59", "W 1.56 1.19 22.73", "W 3.81 2.49 23.79", "W -0.69 -0.10 24.90", "W 1.56 1.19 25.99", "W 3.80 2.49 27.08", "W -0.69 -0.11 28.19", "W 1.56 1.19 29.25", "W 3.80 2.48 30.39", "W -0.70 -0.09 31.40", "W 1.59 1.18 32.76", "W 3.89 2.55 33.75", "C 5.49 1.87 17.14", "C 1.25 2.02 -0.55"]}, "notes_on_the_results": {"doubts": ["In r²SCAN, PBEsol and RPBE, the boundary with C gave way in part before its highest stress, so that is a rearranged structure's, and may depend much on the steps and the shaking."]}, "run_times": ["r²SCAN stresses of the perfect crystal, for its lattice, in VASP (1 atoms): 117 s on 16 vCPUs (AMD EPYC).", "PBEsol stresses of the perfect crystal, for its lattice, in VASP (1 atoms): 44 s on 16 vCPUs (AMD EPYC).", "RPBE stresses of the perfect crystal, for its lattice, in VASP (1 atoms): 63 s on 16 vCPUs (AMD EPYC).", "r²SCAN relaxation in VASP, 23 runs (30 to 32 atoms): 917 to 5,287 s each on 32 vCPUs (AMD EPYC, Intel Xeon).", "r²SCAN single point from other starting moments in VASP, 2 runs (30 to 32 atoms): 812 to 3,308 s each on 32 vCPUs (AMD EPYC).", "PBEsol relaxation in VASP, 24 runs (30 to 32 atoms): 443 to 3,169 s each on 32 vCPUs (AMD EPYC, Intel Xeon).", "RPBE relaxation in VASP, 23 runs (30 to 32 atoms): 364 to 2,738 s each on 32 vCPUs (AMD EPYC, Intel Xeon)."]}